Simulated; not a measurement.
{"series": "Adsorption of the compounds MMe3 on bare α-Al₂O₃(1-102)", "what_changes": "the central atom M", "about": "These values are gathered from the members' own records, and the series may have further members that aren't given here. A pair of members is compared in the methods that have both. The methods disagree on it if two put it in opposite orders, each by more than any stated margin, and it's otherwise too close to tell if one is within that margin. Signs are counted likewise. A percentage is null where the mean size is within the margin. Agreement between methods doesn't show that they're right.", "quantities": [{"quantity": "adsorption energy, in eV", "methods_and_checks": ["Plane-wave PAW DFT, with one adsorbate in a periodic slab's cell. A learned potential proposed the poses, r²SCAN+rVV10 relaxed the best, and the other functionals took its lowest structure, which they relaxed again on metals and left as it was elsewhere, so another form may be lower in them. Each value is for the lowest structure found in which the adsorbate stays whole, counted from the clean slab and the free adsorbate, and is negative for binding. A member that reacted in every start, or in effect in its lowest structure, is missing. Reactions weren't searched for and no barrier was calculated, so a member with no remark on a lower product may be only metastable too. Members can also differ in their cell, as each one's coverage shows, and unlike surfaces in their slab's thickness and in how fully they're ended."], "members": [{"member": "AlMe3", "note": "0.8 per nm²; Al bonded to the surface's O at 1.80 Å; counted from the monomer, though its vapour can be largely dimers; its class is unchecked against measurements", "r²SCAN+rVV10": -2.65, "rev-vdW-DF2": -2.27, "RPBE-D3": -2.2, "HSE06-D3": -2.78, "ωB97M-V": -2.65}, {"member": "GaMe3", "note": "0.8 per nm²; Ga bonded to the surface's O at 1.95 Å; its class is unchecked against measurements", "r²SCAN+rVV10": -1.85, "rev-vdW-DF2": -1.49, "RPBE-D3": -1.42, "HSE06-D3": -1.95, "ωB97M-V": -1.85}, {"member": "InMe3", "note": "0.8 per nm²; In bonded to the surface's O at 2.16 Å; its class is unchecked against measurements", "r²SCAN+rVV10": -1.84, "rev-vdW-DF2": -1.49, "RPBE-D3": -1.4, "HSE06-D3": -1.93, "ωB97M-V": -1.84}], "agreement": {"margin": 0.05, "all methods": {"on_each_member's_sign": {"agree": 3, "disagree": 0}, "on_each_pair's_order": {"agree": 2, "disagree": 0, "too_close_to_tell": 1}}, "rev-vdW-DF2 against r²SCAN+rVV10": {"on_each_member's_sign": {"agree": 3, "disagree": 0}, "on_each_pair's_order": {"agree": 2, "disagree": 0, "too_close_to_tell": 1}, "mean_difference": 0.363, "mean_absolute_difference_as_percent_of_the_mean_size": 17.2, "mean_absolute_difference_in_changes_between_members_as_percent_of_their_mean_size": 3.7}, "RPBE-D3 against r²SCAN+rVV10": {"on_each_member's_sign": {"agree": 3, "disagree": 0}, "on_each_pair's_order": {"agree": 2, "disagree": 0, "too_close_to_tell": 1}, "mean_difference": 0.44, "mean_absolute_difference_as_percent_of_the_mean_size": 20.8, "mean_absolute_difference_in_changes_between_members_as_percent_of_their_mean_size": 2.5}, "HSE06-D3 against r²SCAN+rVV10": {"on_each_member's_sign": {"agree": 3, "disagree": 0}, "on_each_pair's_order": {"agree": 2, "disagree": 0, "too_close_to_tell": 1}, "mean_difference": -0.107, "mean_absolute_difference_as_percent_of_the_mean_size": 5.0, "mean_absolute_difference_in_changes_between_members_as_percent_of_their_mean_size": 4.9}, "ωB97M-V against r²SCAN+rVV10": {"on_each_member's_sign": {"agree": 3, "disagree": 0}, "on_each_pair's_order": {"agree": 2, "disagree": 0, "too_close_to_tell": 1}, "mean_difference": 0.0, "mean_absolute_difference_as_percent_of_the_mean_size": 0.0, "mean_absolute_difference_in_changes_between_members_as_percent_of_their_mean_size": 0.0}}}]}